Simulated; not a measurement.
{"formula": "Ti3Nb3Ge4", "space_group": "Amm2", "property": "Bader charges", "method": {"name": "r²SCAN, with Bader's analysis of the density", "program": "our DFT code", "known_error": "In our tests on over 100 crystals, our DFT code's and VASP's mean charges of an element differed by 0.01 e in the median, and by about 0.3 e at most, in perchlorates, where our DFT code's match a calculation with all the electrons."}, "notes": ["Sites are numbered by element in the order of the structure's list, and are given only where an element's atoms differ by 0.05 e or more.", "A Bader charge is not an oxidation state: in a salt it's usually smaller, and in an alloy it also counts how the atoms share the space.", "Our own script averages the atoms' charges, and gives any maximum of the density on a bond between two like atoms of a non-metal or metalloid to those atoms.", "Electrons between the atoms, as in an electride, count as an atom's unless the density has a maximum there."], "structure": {"cell": {"a": 3.511, "b": 9.609, "c": 9.666}, "sites": [["Ti", "2a", 0, 0, 0], ["Ti", "4d", 0, 0.1701, 0.3301], ["Nb", "2a", 0, 0, 0.6593], ["Nb", "4e", 0.5, 0.2493, 0.581], ["Ge", "2b", 0.5, 0, 0.1978], ["Ge", "2b", 0.5, 0, 0.4567], ["Ge", "4e", 0.5, 0.1325, 0.8333]], "relaxed_in": "r²SCAN", "starting_structure": "a guess, made by putting other elements into another crystal's structure, and relaxing or resizing it with learned potentials"}, "values": {"mean_charges_e": {"Ti": 1.23, "Nb": 0.56, "Ge": -1.34}, "charges_of_unlike_sites_e": {"Nb1": 0.78, "Nb2": 0.45, "Ge1": -1.39, "Ge2": -1.31, "Ge3": -1.33}, "mean_basin_volumes_Å3": {"Ti": 11.0, "Nb": 17.4, "Ge": 19.5}}, "ground_state": {"method": "r²SCAN", "program": "our DFT code", "energy_above_hull_meV_per_atom": 22, "magnetic_order": "none"}, "run_times": {"this_property": ["Our DFT code, r²SCAN single point with Bader charges (10 atoms, 500 k-points): 63 s on 4 vCPUs (AMD EPYC)."]}}